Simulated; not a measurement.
{"formula": "Ba2Pa2O7", "space_group": "Imma", "property": "Bader charges", "method": {"name": "r²SCAN, with Bader's analysis of the density", "program": "our DFT code", "known_error": "In our tests on over 100 crystals, our DFT code's and VASP's mean charges of an element differed by 0.01 e in the median, and by about 0.3 e at most, in perchlorates, where our DFT code's match a calculation with all the electrons."}, "notes": ["A Bader charge is not an oxidation state: in a salt it's usually smaller, and in an alloy it also counts how the atoms share the space.", "Our own script averages the atoms' charges, and gives any maximum of the density on a bond between two like atoms of a non-metal or metalloid to those atoms.", "The values leave out spin–orbit coupling.", "The remaining notes are on the crystal's structure and ground state.", "Few compounds of Pa have been made, so a missing competing phase is likelier than usual.", "Where empty 5f levels set the gap, that in r²SCAN can be far narrower than a hybrid functional's, and we haven't tested it against measurement.", "With spin–orbit coupling a gap in r²SCAN is usually too narrow, so it needn't be nearer the real one than the gap without."], "structure": {"cell": {"a": 8.253, "b": 11.424, "c": 8.292}, "sites": [["Ba", "4a", 0, 0, 0], ["Ba", "4c", 0.25, 0.25, 0.25], ["Pa", "4b", 0, 0, 0.5], ["Pa", "4d", 0.25, 0.25, 0.75], ["O", "4e", 0, 0.25, 0.8381], ["O", "8h", 0, 0.0938, 0.2822], ["O", "16j", 0.2054, 0.1189, 0.5656]], "relaxed_in": "r²SCAN", "starting_structure": "a guess, made by putting other elements into another crystal's structure, and relaxing or resizing it with learned potentials"}, "values": {"mean_charges_e": {"Ba": 1.61, "Pa": 2.95, "O": -1.3}, "mean_basin_volumes_Å3": {"Ba": 25.1, "Pa": 16.0, "O": 16.2}}, "ground_state": {"method": "r²SCAN", "program": "our DFT code", "energy_above_hull_meV_per_atom": 0, "magnetic_order": "none"}, "run_times": {"this_property": ["Our DFT code, r²SCAN single point with Bader charges (22 atoms, 5×5×5 k-mesh): 14 s on 16 vCPUs (AMD EPYC)."]}}